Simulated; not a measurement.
{"material": "R-3m Sr₃P₂O₈(0001) on Fm-3m ZrO₂(111)", "family": "junctions of semiconductors and insulators", "design": {"substrate": "ZrO2 Fm-3m", "film": "Sr3P2O8", "fit": 1}, "method": "One abrupt interface between two stoichiometric slabs in vacuum, at 0 K, with the film strained to the substrate. Indices are on the axes of each space group's standard setting. Each crystal was relaxed beforehand in r²SCAN+rVV10 in VASP. The learned potential PET-MAD ranked its faces and endings, and with D3 chose the arrangement, and but for magnetic metals and some other magnets set the film's thinning and inner displacements and each slab's far face, which DFT holds as they are. r²SCAN+rVV10 in our DFT code (PAW, 480 eV, dipole correction) relaxed up to 6 Å on each side of the interface, and the same atoms of each slab alone, for up to three pairs of endings. The values are those of the pair with the highest work of separation less the cost of its two cuts, which is the potential's less what the bare slabs gain in DFT. Band edges are those of the unstrained bulk crystals in HSE06, plus any spin–orbit shift from r²SCAN in VASP, lined up by the atoms' potentials in each slab's middle, and followed to the interface along any field there.", "check_against_measurements": {"summary": "The valence offsets were compared with published measurements on 103 pairs, whatever face was measured, and the conduction offsets on 40, many of them derived from measured gaps. They were 0.91 and 0.93 eV off (root mean square). Half of the valence offsets were within 0.38 eV, but 19 missed by over 1 eV, and the worst by 3.9 eV. Sorted afterwards, those with a face that is said to be made neutral by a partly filled plane, or with a warning of a field, did no better than predicting no change, and those with a gap of over 6 eV were about 1.2 eV off. The work and the dipole are unchecked. About a fifth of the library was added after this comparison: most of its magnets, ordered alloys and semimetals, every crystal of over 24 atoms, and those with Pr, Nd or a noble gas.", "properties": {"valence offset": {"bar": "missed, with a mean error in a change of 0.92 eV, against a bar of 0.35 and 1.76 for predicting no change", "least_change_taken_as_resolved": "0.95 eV"}, "conduction offset": {"bar": "missed, with a mean error in a change of 0.70 eV, against a bar of 0.35 and 1.42 for predicting no change", "least_change_taken_as_resolved": "0.95 eV"}}}, "known_limit": "Our DFT code often warns that a k-mesh, which is shifted off Γ, lacks the crystal's symmetry. For 107 bulk crystals with that warning, the HSE06 gaps were within 0.1 eV of VASP's. Its effect on the slabs is untested.", "warnings": ["Nothing tests how far the two crystals would react in time, or whether this interface could be grown. Other faces, endings or oxygen contents can give very different values."], "substrate": {"formula": "ZrO2", "space_group": "Fm-3m", "lattice_lengths_A": [5.081, 5.081, 5.081], "face": "(111)", "cells_in_the_ending": 1, "outer_planes_before_relaxing": "O, Zr at 0.7 Å, O at 1.5 Å, O at 2.9 Å", "on_the_relaxed_bare_face": "each element's outermost atom lies at a depth of 0.0 Å for O and 0.8 Å for Zr", "hse06_gap_eV": 5.0, "r2scan_rvv10_gap_without_spin_orbit_coupling_eV": 3.89, "spin_orbit_coupling_included": true, "bare_ionisation_energy_eV": 7.88, "bare_electron_affinity_eV": 2.89}, "film": {"formula": "Sr3P2O8", "space_group": "R-3m", "lattice_lengths_A": [5.363, 5.363, 19.742], "face": "(0001)", "cells_in_the_ending": 1, "outer_planes_before_relaxing": "Sr, O₃ at 0.5 Å, P at 1.1 Å, SrO₂ at 2.5 Å", "on_the_relaxed_bare_face": "each element's outermost atom lies at a depth of 0.0 Å for Sr, 0.4 Å for O and 0.9 Å for P", "note": "The lattice lengths are the unstrained crystal's, and the bare levels the strained film's.", "hse06_gap_eV": 7.53, "r2scan_rvv10_gap_without_spin_orbit_coupling_eV": 6.48, "spin_orbit_coupling_included": true, "bare_ionisation_energy_eV": 5.49, "bare_electron_affinity_eV": -2.04}, "fit": "3 cells of Sr₃P₂O₈(0001) on 7 of ZrO₂(111), with [1-100] along [2-31], in 78.2 Å² and 264 atoms; the film is strained by +2.3% and +2.3% in the plane and −1.0% along its normal", "values": {"valence_offset_eV": 2.32, "conduction_offset_eV": 4.86, "work_of_separation_J_per_m2": 0.41, "shortest_distance_across_A": 2.61, "interface_dipole_eV": -0.07, "alignment": "staggered (type II), with the lower conduction edge in ZrO₂ and the higher valence edge in Sr₃P₂O₈"}, "standard_errors": {}, "definitions": {"valence_offset_eV": "The film's valence edge less the substrate's.", "conduction_offset_eV": "The film's conduction edge less the substrate's.", "work_of_separation_J_per_m2": "The energy to part the interface into two relaxed slabs, with the film still strained.", "shortest_distance_across_A": "The shortest distance between an atom of the substrate and one of the film.", "interface_dipole_eV": "How far joining raises the film's levels against the substrate's, from where a common vacuum level puts them."}, "search": ["the learned potential PET-MAD, with D3's dispersion, relaxed 32 placings, and has a work of separation of 0.56 J/m² for this one", "ZrO₂ ends, before relaxing and in one cell of its face, in O, Zr at 0.7 Å, O at 1.5 Å, O at 2.9 Å", "Sr₃P₂O₈ ends, before relaxing and in one cell of its face, in Sr, O₃ at 0.5 Å, P at 1.1 Å, SrO₂ at 2.5 Å"], "other_endings": [], "bonding": "shortest distance across 2.61 Å (Sr–O, the film's atom first); contacts within 1.17 times their covalent radii and 0.7 Å of both atoms' shortest: Sr–O 3.8 per nm² at 2.61 Å", "structure": {"cell_A": [[-1.796, 9.334, 0.0], [-7.185, -6.223, 0.0], [0.0, 0.0, 53.76]], "symbols": "O Zr O O Zr O O Zr O O Zr O O Zr O O Zr O O Zr O O Zr O O Zr O O Zr O O Zr O O Zr O O Zr O O Zr O O Zr O O Zr O O Zr O O Zr O O Zr O O Zr O O Zr O O Zr O O Zr O O Zr O O Zr O O Zr O O Zr O O Zr O O Zr O O Zr O O Zr O O Zr O O Zr O O Zr O O Zr O O Zr O O Zr O O Zr O O Zr O O Zr O O Zr O O Zr O O Zr O O Zr O O Zr O O Zr O O Zr O O Zr O O Zr O Sr O O O P O Sr O P O O O Sr Sr O O O P O Sr O P O O O Sr Sr O O O P O Sr O P O O O Sr Sr O O O P O Sr O P O O O Sr Sr O O O P O Sr O P O O O Sr Sr O O O P O Sr O P O O O Sr Sr O O O P O Sr O P O O O Sr Sr O O O P O Sr O P O O O Sr Sr O O O P O Sr O P O O O Sr", "substrate_atoms": 147, "positions_from_the_learned_potential_A": [[-5.39, -1.04, 7.14], [-5.39, -3.12, 7.93], [-3.59, -2.08, 8.67], [-5.39, -3.11, 10.08], [-3.6, -2.08, 10.83], [-5.39, -1.04, 11.56], [-3.59, -2.07, 13.03], [-5.39, -1.04, 13.76], [-5.39, -3.11, 14.49], [-5.39, -1.04, 15.96], [-5.39, -3.11, 16.69], [-3.59, -2.07, 17.43], [-5.39, -3.11, 18.89], [-3.59, -2.07, 19.63], [-5.39, -1.04, 20.36], [-3.59, -2.07, 21.84], [-5.38, -1.01, 22.57], [-5.36, -3.05, 23.33], [-5.46, -0.91, 24.78], [-5.38, -3.05, 25.45], [-3.59, -2.07, 26.14], [-7.18, 2.07, 7.14], [-7.19, -0.01, 7.93], [-5.39, 1.04, 8.67], [-7.18, -0.0, 10.08], [-5.39, 1.03, 10.83], [-7.18, 2.07, 11.56], [-5.39, 1.04, 13.03], [-7.19, 2.07, 13.76], [-7.19, 0.0, 14.49], [-7.19, 2.07, 15.96], [-7.19, 0.0, 16.69], [-5.39, 1.04, 17.43], [-7.19, 0.0, 18.89], [-5.39, 1.04, 19.63], [-7.19, 2.07, 20.36], [-5.36, 1.02, 21.83], [-7.19, 2.08, 22.53], [-7.22, 0.09, 23.33], [-7.19, 2.08, 25.1], [-7.38, -0.08, 25.48], [-4.97, 1.13, 26.47], [-3.59, 2.07, 7.14], [-3.59, -0.01, 7.93], [-1.79, 1.04, 8.67], [-3.59, -0.0, 10.08], [-1.8, 1.03, 10.83], [-3.59, 2.07, 11.56], [-1.8, 1.04, 13.03], [-3.59, 2.07, 13.76], [-3.59, 0.0, 14.49], [-3.59, 2.07, 15.96], [-3.59, 0.0, 16.69], [-1.8, 1.04, 17.43], [-3.59, 0.0, 18.89], [-1.8, 1.04, 19.63], [-3.59, 2.07, 20.36], [-1.78, 1.02, 21.86], [-3.58, 2.08, 22.52], [-3.56, -0.05, 23.33], [-3.58, 2.08, 24.63], [-3.55, -0.03, 25.45], [-1.8, 1.11, 26.22], [-5.39, 5.19, 7.14], [-5.39, 3.1, 7.93], [-3.59, 4.15, 8.67], [-5.39, 3.11, 10.08], [-3.6, 4.15, 10.83], [-5.39, 5.18, 11.56], [-3.59, 4.15, 13.03], [-5.39, 5.19, 13.76], [-5.39, 3.11, 14.49], [-5.39, 5.19, 15.96], [-5.39, 3.11, 16.69], [-3.59, 4.15, 17.43], [-5.39, 3.11, 18.89], [-3.59, 4.15, 19.63], [-5.39, 5.19, 20.36], [-3.62, 4.14, 21.86], [-5.42, 5.18, 22.57], [-5.45, 3.04, 23.33], [-5.47, 5.07, 24.79], [-5.22, 2.98, 25.48], [-3.53, 4.11, 26.23], [-7.18, -4.15, 7.14], [-1.8, 9.33, 7.93], [-7.18, 4.15, 8.67], [-8.98, 3.11, 10.08], [-7.19, 4.15, 10.83], [-7.18, -4.15, 11.56], [-7.19, 4.15, 13.03], [-7.19, -4.15, 13.76], [-0.0, 0.0, 14.49], [-7.19, -4.15, 15.96], [-0.0, 0.0, 16.69], [-7.19, 4.15, 17.43], [-0.0, 0.0, 18.89], [-7.19, 4.15, 19.63], [-7.19, -4.15, 20.36], [-7.18, 4.18, 21.83], [-7.19, -4.14, 22.52], [-8.88, 3.1, 23.33], [-7.2, -4.13, 24.63], [-7.16, -6.01, 25.48], [-5.69, -4.86, 26.47], [-1.79, 5.19, 7.14], [-1.8, 3.1, 7.93], [-7.18, -2.08, 8.67], [-1.8, 3.11, 10.08], [-7.19, -2.08, 10.83], [-1.8, 5.18, 11.56], [-7.19, -2.07, 13.03], [-1.8, 5.19, 13.76], [-1.8, 3.11, 14.49], [-1.8, 5.19, 15.96], [-1.8, 3.11, 16.69], [-7.19, -2.07, 17.43], [-1.8, 3.11, 18.89], [-7.19, -2.07, 19.63], [-1.8, 5.19, 20.36], [-7.18, -2.04, 21.86], [-1.8, 5.18, 22.52], [-1.8, 3.11, 23.27], [-1.8, 5.17, 24.63], [-1.8, 3.12, 25.45], [-7.25, -2.11, 26.23], [-1.79, -1.04, 7.14], [-3.59, 6.21, 7.93], [-1.79, 7.26, 8.67], [-3.59, 6.22, 10.08], [-1.8, 7.26, 10.83], [-1.8, -1.04, 11.56], [-1.8, 7.26, 13.03], [-1.8, -1.04, 13.76], [-3.59, 6.22, 14.49], [-1.8, -1.04, 15.96], [-3.59, 6.22, 16.69], [-1.8, 7.26, 17.43], [-3.59, 6.22, 18.89], [-1.8, 7.26, 19.63], [-1.8, -1.04, 20.36], [-1.83, 7.25, 21.83], [-1.78, -1.06, 22.57], [-3.66, 6.22, 23.34], [-1.65, -1.04, 24.78], [-3.65, 6.21, 25.45], [-1.93, 6.84, 26.47], [-7.18, 2.08, 46.62], [-6.22, -2.44, 46.26], [-7.97, -0.63, 46.26], [-5.53, -0.02, 46.25], [-6.58, -1.03, 45.73], [-7.18, 2.08, 44.35], [-2.38, 6.23, 44.35], [-6.58, -1.03, 44.18], [-7.17, 2.08, 42.81], [-2.09, 4.56, 42.32], [-3.98, 6.82, 42.32], [-8.26, 1.1, 42.32], [-6.58, -1.03, 41.79], [-2.39, 6.23, 40.27], [-6.82, 0.66, 39.73], [-4.99, -1.66, 39.73], [-7.92, -2.08, 39.72], [-1.79, 3.12, 39.21], [-2.39, 6.23, 37.87], [-6.57, -1.03, 37.78], [-1.79, 3.12, 37.68], [-2.39, 6.23, 36.34], [-2.74, 7.65, 35.83], [-8.16, -0.39, 35.83], [-3.44, 5.21, 35.83], [-3.58, -2.06, 35.28], [-6.58, -1.03, 33.76], [-2.08, 4.8, 33.26], [-3.78, 6.69, 33.27], [-8.48, 0.99, 33.28], [-2.38, 6.24, 32.77], [-6.52, -0.95, 31.38], [-7.18, 2.05, 31.18], [-2.38, 6.25, 31.24], [-6.57, -1.04, 29.84], [-6.86, 0.37, 29.26], [-5.22, -1.55, 29.29], [-7.7, -1.99, 29.4], [-2.34, 6.2, 28.92], [-3.58, -2.07, 46.62], [-4.43, 2.75, 46.26], [-6.18, 4.56, 46.26], [-3.73, 5.17, 46.25], [-4.78, 4.16, 45.73], [-3.58, -2.07, 44.35], [-5.97, -4.14, 44.35], [-4.78, 4.15, 44.18], [-3.58, -2.07, 42.81], [-7.48, 3.52, 42.32], [-7.57, -3.55, 42.32], [-4.67, -3.05, 42.32], [-4.78, 4.16, 41.79], [-5.98, -4.14, 40.27], [-5.03, 5.85, 39.73], [-3.2, 3.53, 39.73], [-6.12, 3.1, 39.72], [-7.18, 2.08, 39.21], [-5.98, -4.14, 37.87], [-4.78, 4.16, 37.78], [-7.18, 2.08, 37.68], [-5.98, -4.14, 36.34], [-6.33, -2.72, 35.83], [-6.36, 4.79, 35.83], [-7.03, -5.16, 35.83], [-1.79, 3.12, 35.28], [-4.78, 4.16, 33.76], [-7.47, 3.76, 33.26], [-7.37, -3.69, 33.28], [-4.89, -3.15, 33.28], [-5.98, -4.14, 32.77], [-4.85, 4.24, 31.38], [-3.58, -2.11, 31.16], [-5.99, -4.12, 31.24], [-4.78, 4.17, 29.84], [-5.01, 5.58, 29.24], [-3.4, 3.65, 29.39], [-5.86, 3.2, 29.31], [-6.04, -4.17, 28.92], [-1.79, 3.12, 46.62], [-2.63, 7.93, 46.26], [-2.58, 0.41, 46.26], [-7.33, -5.2, 46.25], [-1.19, 0.01, 45.73], [-1.79, 3.12, 44.35], [-4.18, 1.05, 44.35], [-1.19, 0.0, 44.18], [-1.79, 3.12, 42.81], [-3.89, -0.63, 42.32], [-5.78, 1.63, 42.32], [-2.87, 2.14, 42.32], [-1.19, 0.01, 41.79], [-4.18, 1.05, 40.27], [-1.43, 1.7, 39.73], [-8.59, 2.49, 39.73], [-2.53, -1.05, 39.72], [-3.58, -2.06, 39.21], [-4.19, 1.05, 37.87], [-1.19, 0.01, 37.78], [-3.59, -2.06, 37.68], [-4.18, 1.05, 36.34], [-4.54, 2.47, 35.83], [-2.77, 0.64, 35.83], [-5.24, 0.03, 35.83], [-7.18, 2.08, 35.28], [-1.19, 0.01, 33.76], [-3.87, -0.38, 33.26], [-5.58, 1.5, 33.28], [-3.1, 2.03, 33.29], [-4.18, 1.05, 32.76], [-1.17, -0.03, 31.39], [-1.79, 3.09, 31.22], [-4.18, 1.09, 31.24], [-1.2, 0.0, 29.84], [-1.46, 1.44, 29.36], [-8.81, 2.65, 29.3], [-2.31, -0.93, 29.31], [-4.18, 1.1, 28.92]], "relaxed_positions_A": [[-5.39, -1.04, 7.14], [-5.39, -3.12, 7.93], [-3.59, -2.08, 8.67], [-5.39, -3.11, 10.08], [-3.6, -2.08, 10.83], [-5.39, -1.04, 11.56], [-3.59, -2.07, 13.03], [-5.39, -1.04, 13.76], [-5.39, -3.11, 14.49], [-5.39, -1.04, 15.96], [-5.39, -3.11, 16.69], [-3.59, -2.07, 17.43], [-5.39, -3.11, 18.89], [-3.59, -2.07, 19.63], [-5.39, -1.04, 20.36], [-3.59, -2.08, 21.84], [-5.39, -1.01, 22.59], [-5.38, -3.06, 23.33], [-5.45, -0.93, 24.76], [-5.38, -3.06, 25.45], [-3.59, -2.07, 26.11], [-7.18, 2.07, 7.14], [-7.19, -0.01, 7.93], [-5.39, 1.04, 8.67], [-7.18, -0.0, 10.08], [-5.39, 1.03, 10.83], [-7.18, 2.07, 11.56], [-5.39, 1.04, 13.03], [-7.19, 2.07, 13.76], [-7.19, 0.0, 14.49], [-7.19, 2.07, 15.96], [-7.19, 0.0, 16.69], [-5.39, 1.04, 17.43], [-7.19, 0.0, 18.89], [-5.39, 1.04, 19.63], [-7.19, 2.07, 20.36], [-5.37, 1.02, 21.83], [-7.19, 2.07, 22.59], [-7.21, 0.08, 23.33], [-7.18, 2.07, 25.0], [-7.34, -0.06, 25.53], [-5.04, 1.12, 26.41], [-3.59, 2.07, 7.14], [-3.59, -0.01, 7.93], [-1.79, 1.04, 8.67], [-3.59, -0.0, 10.08], [-1.8, 1.03, 10.83], [-3.59, 2.07, 11.56], [-1.8, 1.04, 13.03], [-3.59, 2.07, 13.76], [-3.59, 0.0, 14.49], [-3.59, 2.07, 15.96], [-3.59, 0.0, 16.69], [-1.8, 1.04, 17.43], [-3.59, 0.0, 18.89], [-1.8, 1.04, 19.63], [-3.59, 2.07, 20.36], [-1.78, 1.02, 21.85], [-3.59, 2.08, 22.54], [-3.56, -0.03, 23.33], [-3.59, 2.1, 24.65], [-3.55, -0.03, 25.44], [-1.81, 1.09, 26.21], [-5.39, 5.19, 7.14], [-5.39, 3.1, 7.93], [-3.59, 4.15, 8.67], [-5.39, 3.11, 10.08], [-3.6, 4.15, 10.83], [-5.39, 5.18, 11.56], [-3.59, 4.15, 13.03], [-5.39, 5.19, 13.76], [-5.39, 3.11, 14.49], [-5.39, 5.19, 15.96], [-5.39, 3.11, 16.69], [-3.59, 4.15, 17.43], [-5.39, 3.11, 18.89], [-3.59, 4.15, 19.63], [-5.39, 5.19, 20.36], [-3.62, 4.14, 21.85], [-5.42, 5.18, 22.59], [-5.44, 3.05, 23.33], [-5.46, 5.08, 24.76], [-5.26, 3.01, 25.51], [-3.54, 4.13, 26.21], [-7.18, -4.15, 7.14], [-1.8, 9.33, 7.93], [-7.18, 4.15, 8.67], [-8.98, 3.11, 10.08], [-7.19, 4.15, 10.83], [-7.18, -4.15, 11.56], [-7.19, 4.15, 13.03], [-7.19, -4.15, 13.76], [0.0, 0.0, 14.49], [-7.19, -4.15, 15.96], [0.0, 0.0, 16.69], [-7.19, 4.15, 17.43], [0.0, 0.0, 18.89], [-7.19, 4.15, 19.63], [-7.19, -4.15, 20.36], [-7.18, 4.18, 21.83], [-7.19, -4.15, 22.54], [-8.9, 3.1, 23.33], [-7.21, -4.15, 24.65], [-7.16, -6.06, 25.51], [-5.63, -4.93, 26.41], [-1.79, 5.19, 7.14], [-1.8, 3.1, 7.93], [-7.18, -2.08, 8.67], [-1.8, 3.11, 10.08], [-7.19, -2.08, 10.83], [-1.8, 5.18, 11.56], [-7.19, -2.07, 13.03], [-1.8, 5.19, 13.76], [-1.8, 3.11, 14.49], [-1.8, 5.19, 15.96], [-1.8, 3.11, 16.69], [-7.19, -2.07, 17.43], [-1.8, 3.11, 18.89], [-7.19, -2.07, 19.63], [-1.8, 5.19, 20.36], [-7.18, -2.05, 21.85], [-1.79, 5.18, 22.55], [-1.79, 3.11, 23.27], [-1.77, 5.17, 24.66], [-1.8, 3.11, 25.45], [-7.23, -2.12, 26.22], [-1.79, -1.04, 7.14], [-3.59, 6.21, 7.93], [-1.79, 7.26, 8.67], [-3.59, 6.22, 10.08], [-1.8, 7.26, 10.83], [-1.8, -1.04, 11.56], [-1.8, 7.26, 13.03], [-1.8, -1.04, 13.76], [-3.59, 6.22, 14.49], [-1.8, -1.04, 15.96], [-3.59, 6.22, 16.69], [-1.8, 7.26, 17.43], [-3.59, 6.22, 18.89], [-1.8, 7.26, 19.63], [-1.8, -1.04, 20.36], [-1.82, 7.25, 21.83], [-1.78, -1.06, 22.59], [-3.64, 6.21, 23.33], [-1.67, -1.04, 24.75], [-3.64, 6.2, 25.45], [-1.91, 6.93, 26.42], [-7.18, 2.08, 46.56], [-6.22, -2.44, 46.2], [-7.98, -0.63, 46.19], [-5.53, -0.02, 46.19], [-6.58, -1.03, 45.66], [-7.18, 2.08, 44.29], [-2.39, 6.23, 44.29], [-6.58, -1.03, 44.12], [-7.18, 2.08, 42.75], [-2.1, 4.56, 42.26], [-3.98, 6.82, 42.26], [-8.27, 1.1, 42.26], [-6.58, -1.03, 41.73], [-2.39, 6.23, 40.21], [-6.83, 0.66, 39.66], [-5.0, -1.66, 39.66], [-7.92, -2.08, 39.66], [-1.79, 3.12, 39.15], [-2.39, 6.23, 37.81], [-6.58, -1.03, 37.71], [-1.79, 3.12, 37.62], [-2.39, 6.23, 36.28], [-2.74, 7.66, 35.76], [-8.16, -0.39, 35.77], [-3.44, 5.21, 35.76], [-3.59, -2.06, 35.21], [-6.58, -1.03, 33.7], [-2.08, 4.8, 33.15], [-3.79, 6.68, 33.18], [-8.48, 1.0, 33.2], [-2.39, 6.25, 32.68], [-6.53, -0.84, 31.26], [-7.2, 2.0, 31.13], [-2.38, 6.3, 31.15], [-6.59, -1.03, 29.73], [-6.87, 0.35, 29.06], [-5.24, -1.58, 29.2], [-7.72, -2.0, 29.34], [-2.35, 6.16, 28.87], [-3.59, -2.07, 46.56], [-4.43, 2.75, 46.2], [-6.18, 4.56, 46.19], [-3.74, 5.17, 46.19], [-4.78, 4.16, 45.66], [-3.59, -2.07, 44.29], [-5.98, -4.14, 44.29], [-4.78, 4.15, 44.12], [-3.59, -2.07, 42.75], [-7.48, 3.52, 42.26], [-7.58, -3.55, 42.26], [-4.67, -3.05, 42.26], [-4.78, 4.16, 41.73], [-5.98, -4.14, 40.21], [-5.03, 5.85, 39.66], [-3.2, 3.53, 39.66], [-6.12, 3.1, 39.66], [-7.18, 2.08, 39.15], [-5.98, -4.14, 37.81], [-4.78, 4.16, 37.71], [-7.18, 2.08, 37.62], [-5.98, -4.14, 36.28], [-6.34, -2.72, 35.76], [-6.37, 4.79, 35.77], [-7.04, -5.16, 35.76], [-1.79, 3.12, 35.21], [-4.78, 4.16, 33.7], [-7.47, 3.76, 33.15], [-7.38, -3.69, 33.2], [-4.89, -3.15, 33.19], [-5.98, -4.13, 32.69], [-4.86, 4.27, 31.27], [-3.58, -2.14, 31.12], [-5.99, -4.07, 31.16], [-4.78, 4.16, 29.74], [-5.0, 5.56, 29.11], [-3.4, 3.63, 29.3], [-5.87, 3.19, 29.21], [-6.04, -4.17, 28.88], [-1.79, 3.12, 46.56], [-2.63, 7.93, 46.2], [-2.59, 0.41, 46.19], [-7.33, -5.2, 46.19], [-1.19, 0.01, 45.66], [-1.79, 3.12, 44.29], [-4.18, 1.05, 44.29], [-1.19, 0.0, 44.12], [-1.79, 3.12, 42.75], [-3.89, -0.63, 42.26], [-5.78, 1.63, 42.26], [-2.88, 2.14, 42.26], [-1.19, 0.01, 41.73], [-4.19, 1.05, 40.21], [-1.44, 1.7, 39.66], [-8.59, 2.49, 39.66], [-2.53, -1.05, 39.66], [-3.59, -2.06, 39.15], [-4.19, 1.05, 37.81], [-1.19, 0.01, 37.71], [-3.59, -2.06, 37.62], [-4.19, 1.05, 36.28], [-4.54, 2.47, 35.76], [-2.77, 0.64, 35.77], [-5.24, 0.03, 35.76], [-7.18, 2.08, 35.21], [-1.19, 0.01, 33.7], [-3.88, -0.39, 33.15], [-5.59, 1.5, 33.18], [-3.1, 2.03, 33.21], [-4.19, 1.06, 32.69], [-1.15, -0.02, 31.28], [-1.8, 3.04, 31.18], [-4.16, 1.13, 31.16], [-1.2, 0.01, 29.74], [-1.45, 1.45, 29.25], [-8.82, 2.64, 29.16], [-2.33, -0.91, 29.21], [-4.17, 1.09, 28.88]], "largest_force_eV_per_A": 0.075}, "run_times": ["structure search with the learned potential PET-MAD and D3 (264 atoms): 997 s on 16 vCPUs (AMD EPYC).", "r²SCAN+rVV10 potentials and edges of a bulk crystal in our DFT code, 2 runs (3 to 13 atoms): 3 to 6 s each on 16 vCPUs (AMD EPYC).", "HSE06 band edges of a bulk crystal in our DFT code, 2 runs (3 to 13 atoms): 7 to 11 s each on 16 vCPUs (AMD EPYC, Intel Xeon).", "r²SCAN+rVV10 relaxation of a slab in our DFT code, 3 runs (117 to 264 atoms): 58 to 3,230 s each on 16 vCPUs (AMD EPYC, Intel Xeon).", "r²SCAN+rVV10 single point of a slab in our DFT code (264 atoms): 273 s on 60 vCPUs (AMD EPYC).", "r²SCAN+rVV10 single point of a slab in our DFT code, 2 runs (117 to 147 atoms): 146 to 169 s each on 16 vCPUs (AMD EPYC, Intel Xeon)."]}